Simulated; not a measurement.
{"formula": "Rb2CmO3", "space_group": "C2/m", "property": "magnetic ordering temperature, exchange couplings and magnons", "method": {"name": "r²SCAN linear response, with a classical Monte Carlo", "program": "The DFT code and UppASD 6.0.2", "known_error": "Our tests had too few crystals with such spins to give its error, but a weak ferromagnet's temperature can be over ten times too high."}, "notes": ["These values belong to the calculated collinear order, which may well not be the real one, and another order would have others.", "The spins are turned slightly, with all the electrons free to relax, and the energy is mapped on E = −Σ J e·e over pairs of unit vectors, so a positive J favours parallel spins.", "The response is on a k-mesh of 448 points, with 132 empty bands and a smearing of 0.1 eV.", "The Curie–Weiss temperature is much rougher than an ordering temperature, and can have the wrong sign where couplings compete.", "An element's sites are numbered as they come in the structure.", "The remaining notes are on the crystal's structure and ground state.", "Nearly all the compounds of Cm from which the hull is built are copies of like elements' compounds, so a missing competing phase is likelier than usual.", "A partly filled 5f shell has several states in r²SCAN, and a calculation can end in one that is up to 0.1 eV per atom above the lowest, with another gap and another ranking of the magnetic orders.", "The ground state's moments on curium are the spins alone, without the orbital moments that spin–orbit coupling brings. The real moments on curium, and their order, may be quite different, or they may vanish.", "r²SCAN can choose the wrong magnetic order in a metal."], "caution": "Some of these results are doubtful; see the notes after them.", "structure": {"cell": {"a": 6.321, "b": 10.907, "c": 6.92, "beta": 108.16}, "sites": [["Rb", "2a", 0, 0, 0], ["Rb", "2d", 0, 0.5, 0.5], ["Rb", "4g", 0, 0.3448, 0], ["Cm", "4h", 0, 0.1672, 0.5], ["O", "4i", 0.1673, 0, 0.6858], ["O", "8j", 0.2347, 0.1992, 0.3104]], "relaxed_in": "r²SCAN", "starting_structure": "a guess, made by putting other elements into another crystal's structure, with its cell estimated from like compounds, by learned potentials and a fit to DFT's volumes"}, "values": {"curie_temperature_K": null}, "ground_state": {"method": "r²SCAN", "program": "dft", "energy_above_hull_meV_per_atom": 8, "magnetic_order": "ferromagnetic"}, "notes_on_the_results": {"notes": ["Because of the f moments of Cm, none of the figures below is given as a value.", "An oxide or a halide without a gap is often a false metal, whose couplings can be far from the real crystal's.", "In this calculation it is a metal. Its spins are Cm 5.99 μB, with what they induce around them. The moments on O1 (0.16 μB) and O2 (0.16 μB) count as induced, and not as spins. Spin–orbit coupling is left out, and the functional describes the f moments of Cm badly, so what follows may be far from the truth.", "The chief couplings in meV, each with the first atom's number of such neighbours: Cm–Cm +45.2 (3 at 3.64 Å), +2.5 (4 at 6.30 Å), +2.7 (2 at 6.32 Å), +0.40 (6 at 8.60 Å).", "All of one atom's couplings add up to: Cm +157 meV. The model fades them out between 7 and 14 Å, and each sum is of the faded ones, though the chief couplings are given whole.", "In the model this order is stable against every small turn, so no spiral, canting or other order lies lower.", "In a classical Monte Carlo (UppASD) it orders at 340 K, against 607 K in mean field. The Curie–Weiss temperature is +607 K.", "Magnons, by UppASD's linear spin-wave theory without anisotropy: their band is 93 meV wide, and the stiffness D of ħω = Dq² is 117 meV Å², the geometric mean of three principal values that run from 34 to 220. That is an exchange stiffness A of 2.5 pJ/m. The higher magnons would be broadened by the electrons' spin flips.", "The remaining notes are on the crystal's structure and ground state.", "r²SCAN puts the filled 5f levels of curium too high and the empty ones too low, which can close a gap, and then makes its magnetic order unreliable. Such salts are usually insulators, so the real crystal may well have a gap."]}, "run_times": {"this_property": ["r²SCAN single point (12 atoms, 84 k-points, spin-polarised, light settings): 48 s on 4 vCPUs (Intel Xeon).", "r²SCAN single point with exchange couplings (12 atoms, 448 k-points, spin-polarised): 29 min on 16 vCPUs (Intel Xeon).", "UppASD, classical Heisenberg Monte Carlo temperature scan with the model's ground state and spin waves (2 spins and 100 couplings per cell, supercells of some thousands of spins): 17 s on 16 vCPUs (Intel Xeon).", "Together these used 7.9 vCPU-hours."]}}